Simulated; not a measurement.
{"formula": "ZrAtBr2", "space_group": "Ama2", "property": "magnetic ground state among collinear orders", "method": {"name": "r²SCAN+rVV10", "program": "dft", "known_error": "On oxides and halides that come out as metals without a U in our tests, it told rightly whether a magnet has a net moment or is an antiferromagnet in 25 of 44, and gave moments to 32 of 38 that have no magnetic order."}, "notes": ["The moments are spins alone, and a site's is that within a sphere whose radius is about 0.4 of its atom's shortest bond.", "The values with spin–orbit coupling rest on a further run, with no atom moved and the spins started along c. All the others leave it out.", "Nearly all the compounds of At from which the hull is built are copies of like elements' compounds, so a missing competing phase is likelier than usual.", "Spin–orbit coupling, left out unless a result names it, is strong in At. In our r²SCAN tests it raised four astatides' formation energies by 0.2 eV per At atom, lowered KAtF₄'s by as much, and narrowed the astatides' gaps by up to 0.9 eV.", "Without a U, r²SCAN+rVV10 can turn an insulating oxide or halide with moments into a metal.", "r²SCAN+rVV10 can give a metal moments that are too large, or that the real one lacks, and can choose the wrong order."], "caution": "Some of these results are doubtful; see the notes after them.", "structure": {"cell": {"a": 6.319, "b": 6.817, "c": 12.787}, "sites": [["Zr", "4a", 0, 0, 0], ["At", "4b", 0.25, 0.1969, 0.1679], ["Br", "4b", 0.25, 0.1626, 0.8499], ["Br", "4b", 0.25, 0.1805, 0.4863]], "relaxed_in": "r²SCAN+rVV10", "starting_structure": "a guess, made by putting other elements into another crystal's structure, with its cell estimated from like compounds, by learned potentials and a fit to DFT's volumes"}, "values": {"magnetic_order": "antiferromagnetic", "kind_of_order_is_decided_in_this_method": false, "net_moment_μB_per_formula_unit": 0.0, "site_moments_μB": {"Zr": [0.12, -0.12]}, "with_spin_orbit": {"sizes_of_spin_moments_μB": {"Zr": 0.17}}, "without_it_on_the_same_k_points": {"sizes_of_spin_moments_μB": {"Zr": 0.18}}, "list_of_orders": [{"order": "the ground state's order (spins opposed in all of the Zr–Zr pairs at 3.16 Å)", "energy_meV_per_magnetic_atom": -7.5}, {"order": "parallel spins", "energy_meV_per_magnetic_atom": 0}, {"order": "no moments", "energy_meV_per_magnetic_atom": 1.7}]}, "ground_state": {"method": "r²SCAN+rVV10", "program": "dft", "energy_above_hull_meV_per_atom": 9}, "notes_on_the_results": {"notes": ["By their coarse meshes of k-points, the list's energies can be several meV off.", "The magnetic order is undecided, since the lowest states are too close to rank with confidence. The values are for one of them. Spins are opposed in all of the Zr–Zr pairs at 3.16 Å.", "This is the lowest state found from ten collinear starts. The list's distances and energies, per Zr, are from rougher runs with fewer k-points, on the structure relaxed from parallel spins. With the two compared states relaxed and with the full k-points, this state lies 2.7 meV per Zr below the state without moments.", "Spin–orbit coupling takes the ground state's density of states at the Fermi level from 0.11 to 0.14 per eV per atom."]}}